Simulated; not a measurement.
{"material": "Fm-3m Co₂MnSi(110) on R-3m Ba₃V₂O₈(01-12)", "family": "metals on semiconductors and insulators", "design": {"substrate": "Ba3V2O8", "film": "Co2MnSi", "fit": 1}, "method": "One abrupt interface between two stoichiometric slabs in vacuum, at 0 K, with the film strained to the substrate. Indices are on the axes of each space group's standard setting. Each crystal was relaxed beforehand in r²SCAN+rVV10 in VASP. The learned potential PET-MAD ranked its faces and endings, and with D3 chose the arrangement, and but for magnetic metals and some other magnets set the film's thinning and inner displacements and each slab's far face, which DFT holds as they are. r²SCAN+rVV10 in our DFT code (PAW, 480 eV, dipole correction) relaxed up to 6 Å on each side of the interface, and the same atoms of each slab alone, for up to three pairs of endings. The values are those of the pair with the highest work of separation less the cost of its two cuts, which is the potential's less what the bare slabs gain in DFT. Band edges are those of the unstrained bulk crystals in HSE06, plus any spin–orbit shift from r²SCAN in VASP, lined up by the atoms' potentials in each slab's middle, and followed to the interface along any field there.", "check_against_measurements": {"summary": "The barriers were compared with published measurements on 249 pairs, whatever face was measured and with a pair's two barriers related by its measured gap, and were 0.45 eV off for electrons and 0.53 for holes (root mean square), with the largest misses on wide gaps. Their differences between two substrates under one metal beat predicting none, though for electrons only narrowly without the gaps of over 5 eV, but those between two metals on one substrate didn't: they were 0.44 eV off against 0.38, though 70% of those measured at 0.2 eV or more had the right sign. The works were compared with those of 62 pairs, mostly from liquid drops on ceramics or glass and then raised by 28% (the median by which the solid metals' calculated surface energies exceed their liquids' measured surface tensions), and were 0.76 J/m² too high on average, most of all on nitrides, SiC and diamond, and their differences were worse than predicting none (1.04 against 0.54 J/m²). The dipole is unchecked. Where two metals' barriers were calculated to differ by 0.65 eV or more, the measured difference was typically a third of that, so a ranking of metals is the calculation's, and may not hold in real contacts. The 25 electron barriers that were calculated at 0.6 eV or less, with 1.5 eV or more for holes, were 0.5 eV too low on average. About a fifth of the library was added after this comparison: most of its magnets, ordered alloys and semimetals, every crystal of over 24 atoms, and those with Pr, Nd or a noble gas. Eleven electron barriers with those metals, seven of them Cr's, were then 0.77 eV off, or 0.43 without Cr on BN, which was 2.2 eV too low. Three more were stopped unfinished.", "properties": {"electron barrier": {"bar": "missed, with an error in a change of substrate of 0.63 eV, against a bar of 0.40 and 1.31 for predicting no change", "least_change_taken_as_resolved": "0.65 eV"}, "hole barrier": {"bar": "missed, with an error in a change of substrate of 0.80 eV, against a bar of 0.40 and 1.71 for predicting no change", "least_change_taken_as_resolved": "0.8 eV"}}, "failed": {"a barrier's change between two metals on one substrate": "an error of 0.44 eV, against a bar of 0.40 and 0.38 for predicting no change", "work of separation": "an error in a change of 1.04 J/m², against a bar of 0.45 and 0.54 for predicting no change"}}, "known_limit": "Against measurements of liquid metals on crystals with a gap, this method's works of separation did worse than predicting no change. They are those of ideal, clean faces, and can be many times the measured ones, above all on diamond, SiC and nitrides. Our DFT code often warns that a k-mesh, which is shifted off Γ, lacks the crystal's symmetry. For 107 bulk crystals with that warning, the HSE06 gaps were within 0.1 eV of VASP's. Its effect on the slabs is untested.", "warnings": ["Nothing tests how far the two crystals would react in time, or whether this interface could be grown. Other faces, endings or oxygen contents can give very different values."], "substrate": {"formula": "Ba3V2O8", "space_group": "R-3m", "lattice_lengths_A": [5.751, 5.751, 21.286], "face": "(01-12)", "cells_in_the_ending": 1, "outer_planes_before_relaxing": "BaO, O at 0.5 Å, V at 1.2 Å, BaO₄ at 2.1 Å", "on_the_relaxed_bare_face": "each element's outermost atom lies at a depth of 0.0 Å for O, 0.6 Å for Ba and 1.3 Å for V", "hse06_gap_eV": 5.34, "r2scan_rvv10_gap_without_spin_orbit_coupling_eV": 4.16, "spin_orbit_coupling_included": true, "bare_ionisation_energy_eV": 6.87, "bare_electron_affinity_eV": 1.53}, "film": {"formula": "Co2MnSi", "space_group": "Fm-3m", "lattice_lengths_A": [5.573, 5.573, 5.573], "face": "(110)", "cells_in_the_ending": 1, "outer_planes_before_relaxing": "Co₂MnSi, Co₂MnSi at 2.0 Å", "on_the_relaxed_bare_face": "each element's outermost atom lies at a depth of 0.0 Å for Mn, 0.1 Å for Co and 0.2 Å for Si", "note": "The lattice lengths are the unstrained crystal's, and the bare levels the strained film's.", "bare_work_function_eV": 4.78}, "fit": "2 cells of Co₂MnSi(110) on 1 of Ba₃V₂O₈(01-12), with [001] along [2-1-10], in 45.0 Å² and 100 atoms; the film is strained by +3.2% and −0.6% in the plane and −1.4% along its normal", "values": {"electron_barrier_eV": 1.61, "hole_barrier_eV": 3.73, "work_of_separation_J_per_m2": 0.81, "shortest_distance_across_A": 1.94, "interface_dipole_eV": 1.64}, "standard_errors": {}, "definitions": {"electron_barrier_eV": "The substrate's conduction edge less the Fermi level.", "hole_barrier_eV": "The Fermi level less the substrate's valence edge.", "work_of_separation_J_per_m2": "The energy to part the interface into two relaxed slabs, with the film still strained.", "shortest_distance_across_A": "The shortest distance between an atom of the substrate and one of the film.", "interface_dipole_eV": "How far joining raises the film's levels against the substrate's, from where a common vacuum level puts them."}, "search": ["the learned potential PET-MAD, with D3's dispersion, relaxed 32 placings, and has a work of separation of 0.80 J/m² for this one", "Ba₃V₂O₈ ends, before relaxing and in one cell of its face, in BaO, O at 0.5 Å, V at 1.2 Å, BaO₄ at 2.1 Å", "Co₂MnSi ends, before relaxing and in one cell of its face, in Co₂MnSi, Co₂MnSi at 2.0 Å", "the potential has no spin, and was given Ni in place of Co", "in the search, ferromagnetic Co₂MnSi kept its bulk's structure throughout"], "other_endings": [], "bonding": "shortest distance across 1.94 Å (Mn–O, the film's atom first); contacts within 1.17 times their covalent radii and 0.7 Å of both atoms' shortest: Mn–O 2.2 per nm² at 1.94 Å, Si–Ba 2.2 per nm² at 3.27 Å, Co–Ba 4.4 per nm² at 3.32–3.49 Å", "structure": {"cell_A": [[5.751, 0.0, 0.0], [0.0, 7.834, 0.0], [0.0, 0.0, 43.2]], "symbols": "O Ba O V O O Ba O O V O Ba O O Ba O V O O Ba O O V O Ba O O Ba O V O O Ba O O V O Ba O O Ba O V O O Ba O O V O Ba O Co Co Mn Si Co Co Mn Si Co Co Mn Si Co Co Mn Si Co Co Mn Si Co Co Mn Si Co Co Mn Si Co Co Mn Si Co Co Mn Si Co Co Mn Si Co Co Mn Si Co Co Mn Si", "substrate_atoms": 52, "positions_from_the_learned_potential_A": [[5.74, 6.18, 6.68], [2.87, 5.49, 7.24], [5.72, 1.03, 7.48], [5.74, 7.28, 7.97], [1.46, 3.85, 8.78], [4.29, 3.85, 8.78], [2.88, 1.53, 9.01], [4.3, 7.01, 8.94], [1.45, 7.02, 8.91], [0.0, 3.64, 9.65], [0.0, 2.11, 10.41], [2.88, 5.39, 10.76], [5.75, 4.82, 10.9], [2.87, 0.28, 11.33], [0.0, 7.56, 11.49], [2.88, 3.01, 11.83], [2.88, 1.48, 12.55], [4.27, 5.93, 13.25], [1.48, 5.93, 13.25], [0.0, 3.61, 13.39], [1.48, 1.3, 13.53], [4.27, 1.3, 13.53], [2.88, 5.74, 14.23], [2.88, 4.2, 14.95], [5.75, 7.49, 15.24], [2.88, 6.95, 15.44], [0.0, 2.38, 15.85], [2.88, 1.84, 16.05], [0.0, 5.14, 16.34], [0.0, 3.59, 17.07], [1.4, 0.2, 17.76], [4.35, 0.2, 17.76], [2.88, 5.72, 17.9], [4.35, 3.41, 18.04], [1.4, 3.41, 18.04], [0.0, 0.02, 18.74], [5.75, 6.3, 19.44], [2.87, 1.75, 19.79], [0.01, 1.21, 19.99], [2.83, 4.46, 20.34], [5.74, 3.94, 20.46], [2.92, 7.21, 20.81], [2.86, 5.68, 21.56], [4.27, 2.28, 22.4], [1.5, 2.12, 22.65], [5.67, 7.76, 22.36], [1.41, 5.51, 22.44], [4.32, 5.44, 22.42], [3.0, 1.88, 23.5], [3.22, 0.28, 23.91], [0.01, 3.93, 23.93], [3.12, 2.91, 24.91], [1.69, 6.83, 36.52], [4.56, 6.83, 36.52], [0.25, 0.95, 36.52], [3.12, 0.95, 36.52], [4.56, 0.95, 34.58], [1.69, 0.95, 34.58], [3.12, 6.83, 34.58], [0.25, 6.83, 34.58], [1.69, 6.83, 32.64], [4.56, 6.83, 32.64], [0.25, 0.95, 32.64], [3.12, 0.95, 32.64], [4.56, 0.95, 30.7], [1.69, 0.95, 30.7], [3.12, 6.83, 30.7], [0.25, 6.83, 30.7], [1.69, 6.83, 28.76], [4.56, 6.83, 28.76], [0.25, 0.95, 28.76], [3.12, 0.95, 28.76], [4.56, 0.95, 26.81], [1.69, 0.95, 26.81], [3.12, 6.83, 26.81], [0.25, 6.83, 26.81], [1.69, 2.91, 36.52], [4.56, 2.91, 36.52], [0.25, 4.87, 36.52], [3.12, 4.87, 36.52], [4.56, 4.87, 34.58], [1.69, 4.87, 34.58], [3.12, 2.91, 34.58], [0.25, 2.91, 34.58], [1.69, 2.91, 32.64], [4.56, 2.91, 32.64], [0.25, 4.87, 32.64], [3.12, 4.87, 32.64], [4.56, 4.87, 30.7], [1.69, 4.87, 30.7], [3.12, 2.91, 30.7], [0.25, 2.91, 30.7], [1.69, 2.91, 28.76], [4.56, 2.91, 28.76], [0.25, 4.87, 28.76], [3.12, 4.87, 28.76], [4.56, 4.87, 26.81], [1.69, 4.87, 26.81], [3.12, 2.91, 26.81], [0.25, 2.91, 26.81]], "relaxed_positions_A": [[5.74, 6.18, 6.68], [2.87, 5.49, 7.24], [5.72, 1.03, 7.48], [5.74, 7.28, 7.97], [1.46, 3.85, 8.78], [4.29, 3.85, 8.78], [2.88, 1.53, 9.01], [4.3, 7.01, 8.94], [1.45, 7.02, 8.91], [0.0, 3.64, 9.65], [0.0, 2.11, 10.41], [2.88, 5.39, 10.76], [5.75, 4.82, 10.9], [2.87, 0.28, 11.33], [0.0, 7.56, 11.49], [2.88, 3.01, 11.83], [2.88, 1.48, 12.55], [4.27, 5.93, 13.25], [1.48, 5.93, 13.25], [0.0, 3.61, 13.39], [1.48, 1.3, 13.53], [4.27, 1.3, 13.53], [2.88, 5.74, 14.23], [2.88, 4.2, 14.95], [5.75, 7.49, 15.24], [2.88, 6.95, 15.44], [0.0, 2.38, 15.85], [2.88, 1.84, 16.05], [0.0, 5.14, 16.34], [0.0, 3.59, 17.07], [1.4, 0.2, 17.76], [4.35, 0.2, 17.76], [2.88, 5.72, 17.9], [4.35, 3.41, 18.04], [1.4, 3.41, 18.04], [0.0, 0.02, 18.74], [5.75, 6.31, 19.43], [2.87, 1.75, 19.79], [0.01, 1.21, 19.98], [2.84, 4.46, 20.36], [5.75, 3.95, 20.51], [2.92, 7.18, 20.79], [2.87, 5.67, 21.57], [4.28, 2.32, 22.29], [1.48, 2.19, 22.5], [5.66, 7.77, 22.36], [1.41, 5.51, 22.45], [4.32, 5.44, 22.45], [2.97, 1.94, 23.35], [3.17, 0.35, 23.77], [0.01, 3.94, 24.01], [3.08, 3.01, 24.74], [1.68, 6.85, 36.64], [4.56, 6.85, 36.64], [0.24, 0.97, 36.64], [3.12, 0.97, 36.64], [4.56, 0.97, 34.69], [1.68, 0.97, 34.69], [3.12, 6.85, 34.69], [0.24, 6.85, 34.69], [1.68, 6.85, 32.75], [4.56, 6.85, 32.75], [0.24, 0.97, 32.75], [3.12, 0.97, 32.75], [4.55, 0.97, 30.8], [1.69, 0.97, 30.8], [3.12, 6.85, 30.8], [0.24, 6.85, 30.8], [1.7, 6.85, 28.86], [4.54, 6.85, 28.86], [0.24, 0.97, 28.87], [3.12, 0.97, 28.78], [4.65, 0.97, 26.9], [1.59, 0.96, 26.9], [3.12, 6.84, 26.79], [0.24, 6.83, 26.98], [1.68, 2.93, 36.64], [4.56, 2.93, 36.64], [0.24, 4.89, 36.64], [3.12, 4.89, 36.64], [4.56, 4.89, 34.69], [1.68, 4.89, 34.69], [3.12, 2.93, 34.69], [0.24, 2.93, 34.69], [1.68, 2.93, 32.75], [4.56, 2.93, 32.75], [0.24, 4.89, 32.75], [3.12, 4.89, 32.75], [4.55, 4.88, 30.81], [1.7, 4.88, 30.81], [3.12, 2.92, 30.82], [0.24, 2.92, 30.8], [1.73, 2.93, 28.86], [4.51, 2.93, 28.86], [0.25, 4.89, 28.91], [3.12, 4.88, 28.82], [4.65, 4.9, 26.98], [1.59, 4.9, 26.97], [3.11, 2.94, 26.68], [0.24, 2.93, 27.11]], "largest_force_eV_per_A": 0.043}, "run_times": ["structure search with the learned potential PET-MAD and D3 (100 atoms): 189 s on 16 vCPUs (Intel Xeon).", "r²SCAN+rVV10 potentials and edges of a bulk crystal in our DFT code (13 atoms): 6 s on 16 vCPUs (AMD EPYC).", "HSE06 band edges of a bulk crystal in our DFT code (13 atoms): 21 s on 16 vCPUs (AMD EPYC).", "r²SCAN+rVV10 relaxation of a slab in our DFT code, 3 runs (48 to 100 atoms): 101 to 1,132 s each on 16 vCPUs (AMD EPYC, Intel Xeon).", "r²SCAN+rVV10 single point of a slab in our DFT code, 3 runs (48 to 100 atoms): 37 to 762 s each on 16 vCPUs (AMD EPYC, Intel Xeon)."]}